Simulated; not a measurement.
{"formula": "Cs2KScAt6", "space_group": "Fm-3m", "property": "relaxed structure and formation energy", "method": {"name": "r²SCAN+rVV10", "program": "our DFT code", "known_error": "On compounds with a large volume per atom in our tests, it missed measured formation enthalpies by 0.06 eV per atom and volumes by 1.7% on average."}, "notes": ["A learned potential took the relaxation's first steps, and DFT finished it. No distortion of lower symmetry was looked for, except any that an order of spins or orbitals brings, so the crystal may be unstable against one.", "The values with spin–orbit coupling rest on a further run, with no atom moved. All the others leave it out. In our tests on six compounds, our DFT code and VASP differed by 0.01 eV per atom on average in the coupling's effect on the formation energy.", "The hull is built from a list of measured and predicted phases of these elements, in the same method. Most of those were relaxed by a learned potential and then loosely by DFT, which in a few left the potential's cell as it was.", "Our list of phases has no other structure of this formula, so none was compared.", "Nearly all the compounds of At from which the hull is built are copies of like elements' compounds, so a missing competing phase is likelier than usual.", "Spin–orbit coupling, left out unless a result names it, is strong in At. In our r²SCAN tests it raised four astatides' formation energies by 0.2 eV per At atom, lowered KAtF₄'s by as much, and narrowed the astatides' gaps by up to 0.9 eV.", "Astatine has no stable isotope, so this crystal is radioactive.", "The gap in r²SCAN+rVV10 is typically 20 to 30% too narrow, by our tests.", "With spin–orbit coupling a gap in r²SCAN+rVV10 is usually too narrow, so it needn't be nearer the real one than the gap without."], "structure": {"cell": {"a": 12.578}, "sites": [["Cs", "8c", 0.25, 0.25, 0.25], ["K", "4a", 0, 0, 0], ["Sc", "4b", 0.5, 0.5, 0.5], ["At", "24e", 0.265, 0, 0]], "relaxed_in": "r²SCAN+rVV10", "before_relaxation": {"source": "a guess, made by putting other elements into another crystal's structure, with its cell estimated from like compounds, by learned potentials and a fit to DFT's volumes", "space_group": "Fm-3m", "cell": {"a": 12.767}, "sites": [["Cs", "8c", 0.25, 0.25, 0.25], ["K", "4a", 0, 0, 0], ["Sc", "4b", 0.5, 0.5, 0.5], ["At", "24e", 0.2688, 0, 0]]}}, "values": {"formation_energy_eV_per_atom": -1.373, "energy_above_hull_meV_per_atom": 55, "band_gap_eV": 2.34, "gap_is_direct": false, "least_direct_gap_eV": 2.36, "density_g_per_cm3": 5.37, "volume_Å3_per_atom": 49.75, "magnetic_order": "none", "formation_energy_with_spin_orbit_eV_per_atom": -1.251, "band_gap_with_spin_orbit_eV": 1.88, "least_direct_gap_with_spin_orbit_eV": 1.89, "dimensions_of_bonding": 3, "is_polar": false, "nearest_neighbours_Å": {"Sc–At": 2.96, "K–At": 3.33, "Cs–At": 4.45}, "neighbours": {"Cs": "12 At at 4.45 Å [CsAt₁₂ cuboctahedron]", "K": "6 At at 3.33 Å [KAt₆ octahedron]", "Sc": "6 At at 2.96 Å [ScAt₆ octahedron]", "At": "1 Sc at 2.96 Å, 1 K at 3.33 Å and 4 Cs at 4.45 Å"}, "lowest_mixture_of_other_formulas": [{"formula": "Cs3Sc2At9", "space_group": "P6_3/mmc", "share_of_atoms": 0.7, "formation_energy_eV_per_atom": -1.384, "structure_is_by_analogy": true}, {"formula": "KAt", "space_group": "Fm-3m", "share_of_atoms": 0.2, "formation_energy_eV_per_atom": -1.491, "structure_is_by_analogy": true}, {"formula": "CsAt", "space_group": "Pm-3m", "share_of_atoms": 0.1, "formation_energy_eV_per_atom": -1.614, "structure_is_by_analogy": true}], "energy_above_that_mixture_meV_per_atom": 55}, "notes_on_the_results": {"notes": ["The formation energy is relative to bcc Cs, bcc K, hcp Sc (ferromagnetic in r²SCAN+rVV10, unlike the real metal; the moments lower that metal by about 40 meV per Sc atom) and solid At₂ (a calculated form, as the solid has never been made).", "The relaxed crystal is itself among the listed phases, one built by analogy with a form of Cs₂KScI₆.", "No moments survive from a start with parallel spins.", "The band gap is indirect, from Γ to X. The least direct gap lies at X."]}, "run_times": {"relaxation_and_ground_state": ["The learned potential PET-MAD, first guess at the structure, which DFT may not use (10 atoms): 16 s on 4 vCPUs (AMD EPYC).", "Our DFT code, r²SCAN+rVV10 single point, 2 runs (10 atoms, 16 k-points): 33 s and 41 s (spin-polarised) on 4 vCPUs (Intel Xeon).", "Our DFT code, r²SCAN+rVV10 relaxation (10 atoms, 16 k-points, 16 steps): 6.1 min on 4 vCPUs (Intel Xeon).", "Our DFT code, r²SCAN+rVV10 relaxation (10 atoms, 5×5×5 k-mesh, 2 steps): 27 s on 16 vCPUs (Intel Xeon).", "Our DFT code, r²SCAN+rVV10 single point with band energies, 2 runs (10 atoms, 3×3×3 k-mesh): 38 s (bands at 11 k-points) and 63 s (bands at 22 k-points) on 4 vCPUs (Intel Xeon).", "Our DFT code, r²SCAN+rVV10+SOC single point with band energies, 2 runs (10 atoms, 16 k-points): 70 s (bands at 8 k-points) and 4.8 min (with a search for the band edges over many further k-points) on 16 vCPUs (Intel Xeon).", "Together these used 2.3 vCPU-hours."]}}